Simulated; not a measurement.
{"property": "how strain changes a point defect's energies", "host": "β-Ga2O3", "formula": "Ga2O3", "defect": "Ca on a site of Ga paired with Li on a site of Ga", "symbol": "Ca_Ga–Li_Ga", "method": "Plane-wave PAW DFT, in a supercell of 170 sites with one k-point away from Γ, Gaussian smearing of 0.01 eV and no symmetry, at 0 K and without vibrations, dispersion or spin–orbit coupling. Each charge starts from its own lowest site, structure and spin, which a search of many sites, rebonded shapes and random moves had found in r²SCAN and HSE06, without strain and with an older build. HSE06 relaxed the atoms to 0.005 eV/Å without strain, and to 0.01 at each strain of the series. DD-r²SCAN and r²SCAN each moved the atoms again, without strain. Each method has its own lattice and elastic constants, and its cutoff's middle is 510 eV in HSE06, 570 eV in DD-r²SCAN and 570 eV in r²SCAN. DD-r²SCAN is a dielectric-dependent global hybrid on r²SCAN, whose 26.5% of exact exchange is the inverse of r²SCAN's optical permittivity. G₀W₀ gives only the slope of the host's gap, on r²SCAN's orbitals and lattice and among 4×2×2 k-points, and warned that its gap or screening isn't converged. Each relaxed cell was searched for lower electronic states, with an open shell's net spin held. A strained one starts from the unstrained structure and magnetic order, so another form may come lower under strain. Dipoles come from the stress less the perfect supercell's, averaged over the defect's own symmetry. Charged formation energies have Kumagai and Oba's correction, with r²SCAN's static permittivity and its slope in the strain. Their dipoles take the band edge's own slope, in place of the program's estimated offset.", "known_error": "Against measurements, and as a share of their mean size, HSE06 missed the volumes of 12 dopants in Si, Ge, GaAs and diamond by 20% on average, the pressure shifts of 16 levels in Si, Ge, GaAs and InP by 19%, and the traceless dipoles of 6 defects in Si and diamond by 26%, with every clear sign right. Most of those levels' shifts are largely the band's own. No other host was checked, and so no oxide or nitride.", "definitions": "Strain and stress are positive in tension. The conventional cell's a lies along x and its b in the plane of x and y, and tensors are listed as xx, yy, zz, yz, xz and xy. The elastic dipole is minus the formation energy's slope in the strain, with the atoms' chemical potentials fixed. The relaxation volume is that energy's slope in the pressure, where 1 Å³ is 6.24 meV/GPa. It's the crystal's change of volume at a fixed number of sites. An atom's listed neighbours are only its nearest, and may leave out bonds that are over about a tenth longer. A charged defect's values depend on where its electrons go, and have the Fermi level tied to the valence band's top unless they name the conduction band. Where a strain splits either edge, dipoles and slopes take its mean, while the series takes the highest valence state and the lowest conduction one. Under biaxial strain the crystal is a film on the named plane with a free face, and under uniaxial stress a bar along the named direction with free sides, both by linear elasticity. The values hold only for the printed form and its copies under the host's symmetry. Any form on an unlike site or along an unlike bond wasn't strained, though it can lie close in energy and have slopes of the other sign.", "notes": ["By the search it can also take the charge -3 and +1, at which it wasn't strained.", "All the methods share a supercell and k-point that needn't have the host's symmetry. Where an unpaired electron has nearly equal orbitals to choose from, that can pick one or turn the dipole."], "host_crystal": {"space_group": "C2/m", "a_b_c_Å": {"HSE06": [12.279, 3.042, 5.808], "DD-r²SCAN": [12.163, 3.017, 5.77], "r²SCAN": [12.256, 3.04, 5.809]}, "β_in_HSE06_degrees": 103.8, "volume_per_atom_Å3": {"HSE06": 10.53, "DD-r²SCAN": 10.28, "r²SCAN": 10.51}, "bulk_modulus_GPa": {"HSE06": 181, "DD-r²SCAN": 197, "r²SCAN": 181}, "elastic_constants_in_HSE06_GPa": {"C11": 246, "C12": 127, "C13": 135, "C15": -19, "C22": 357, "C23": 81, "C25": 14, "C33": 358, "C35": 8, "C44": 52, "C46": 18, "C55": 76, "C66": 99}, "band_gap_eV": {"HSE06": 4.19, "DD-r²SCAN": 5.74, "r²SCAN": 3.02}, "gap_under_pressure_meV_per_GPa": {"HSE06": 46.3, "DD-r²SCAN": 44.7, "r²SCAN": 45.0, "G₀W₀": 53.8}, "dipole_to_add_per_unit_charge_for_the_conduction_band_in_HSE06_eV": [8.4, 7.8, 9.0, 0.0, -0.6, 0.0]}, "states": [{"charge": 0, "net_spin_μB": 1, "structure_in_HSE06": {"point_group_within_0.04_Å": "1", "in_words": "One Li lies between the sites, with 3 O at 1.77 to 1.93 Å. One Ca has 6 O at 2.16 to 2.44 Å, and lies 0.37 Å from a site of Ga, which in the perfect crystal has 6 neighbours at a mean 2.00 Å. One O lies between the sites, with 1 O at 1.29 Å, 1 Li at 1.93 Å and 1 Ga at 2.01 Å. A site of O, which in the perfect crystal has 3 neighbours at a mean 1.87 Å, is empty, with 2 Ga at 2.06 to 2.19 Å from its middle. A site of Ga, which in the perfect crystal has 4 neighbours at a mean 1.84 Å, is empty, with 1 O at 1.42 Å and 2 O at 1.95 to 2.06 Å from its middle. The host's other largest moves are O by 0.83 Å and O by 0.37 Å. The largest moments, in μB, are 0.50 on O and 0.41 on O.", "nearest_atoms_Å": ["Li 0.04 0.49 -1.29", "O -0.02 -1.00 -0.07", "Ca 0.41 1.65 2.26", "O 0.47 -0.41 0.97", "O -0.77 1.83 -0.45", "O 1.75 0.21 -1.76", "Ga 0.52 -2.93 -0.17", "O -1.74 1.71 2.27", "O 0.90 3.53 1.30", "Ga -2.86 -1.32 -0.98", "O 2.43 1.67 3.35", "O 0.26 0.03 4.01", "O 0.26 3.33 4.02"]}, "Bader_charges_and_volumes_in_HSE06": "Li +0.89 e and 2.8 Å³; Ca +1.61 e and 11.2 Å³; O -0.43 e and 11.4 Å³; the perfect host's Ga +2.01 e and 7.7 Å³; the perfect host's O -1.34 e and 12.4 Å³", "elastic_dipole_eV": {"HSE06": [18.9, 17.3, 11.2, -4.8, -0.9, -2.1], "DD-r²SCAN": [18.7, 17.8, 10.7, -5.0, -1.2, -2.2], "r²SCAN": [17.0, 16.4, 9.4, -4.6, -1.3, -2.2]}, "relaxation_volume_Å3": {"HSE06": 14.4, "DD-r²SCAN": 13.2, "r²SCAN": 13.1}, "slopes_of_the_formation_energy": {"meV_per_%_of_biaxial_strain": {"(0 0 1)": {"HSE06": -293, "DD-r²SCAN": -296, "r²SCAN": -274}}, "meV_per_%_of_strain_under_uniaxial_stress": {"[1 0 0]": {"HSE06": -99, "DD-r²SCAN": -97, "r²SCAN": -87}}}}, {"charge": -1, "net_spin_μB": 0, "structure_in_HSE06": {"point_group_within_0.1_Å": "1", "in_words": "One Li has 4 O at 1.79 to 1.93 Å, and lies 0.47 Å from a site of Ga, which in the perfect crystal has 4 neighbours at a mean 1.84 Å. One Ca has 6 O at 2.16 to 2.52 Å and 1 Ga at 3.12 Å, and lies 0.43 Å from a site of Ga, which in the perfect crystal has 6 neighbours at a mean 2.00 Å. One O lies between the sites, with 1 O at 1.46 Å, 1 Li at 1.93 Å and 1 Ga at 2.00 Å. A site of O, which in the perfect crystal has 3 neighbours at a mean 1.91 Å, is empty, with 1 Ca at 1.61 Å, 1 Ga at 2.14 Å and 1 Li at 2.26 Å from its middle. The host's other largest moves are O by 0.67 Å and O by 0.35 Å.", "nearest_atoms_Å": ["Li -0.18 -0.05 -1.73", "Ca -0.04 1.16 1.24", "O -0.08 -0.88 0.02", "O -0.82 -1.60 -1.02", "O 1.29 -0.23 -2.73", "O -1.21 1.40 -1.48", "Ga -0.13 -1.93 1.72", "O -2.20 1.27 1.30", "O 0.43 3.08 0.31", "O 1.96 1.24 2.36", "O -0.20 -0.41 3.02", "O -0.19 2.90 3.04"]}, "Bader_charges_and_volumes_in_HSE06": "Li +0.88 e and 2.8 Å³; Ca +1.60 e and 11.2 Å³; O -0.75 e and 12.4 Å³", "elastic_dipole_eV": {"HSE06": [16.8, 15.7, 6.0, -5.0, -3.7, -2.4], "DD-r²SCAN": [16.3, 16.5, 4.9, -5.2, -4.7, -2.4], "r²SCAN": [15.4, 15.5, 4.2, -4.9, -4.4, -2.3]}, "relaxation_volume_Å3": {"HSE06": 11.9, "DD-r²SCAN": 10.7, "r²SCAN": 10.9}, "relaxation_volume_with_the_Fermi_level_at_the_conduction_band_Å3": {"HSE06": 4.5, "DD-r²SCAN": 3.5, "r²SCAN": 3.7}, "slopes_of_the_formation_energy": {"meV_per_%_of_biaxial_strain": {"(0 0 1)": {"HSE06": -284, "DD-r²SCAN": -290, "r²SCAN": -276}}, "meV_per_%_of_strain_under_uniaxial_stress": {"[1 0 0]": {"HSE06": -90, "DD-r²SCAN": -84, "r²SCAN": -79}}}}, {"charge": -2, "net_spin_μB": 1, "structure_in_HSE06": {"point_group_within_0.04_Å": "1", "in_words": "One Li has 4 O at 1.84 to 1.95 Å, and lies 0.28 Å from a site of Ga, which in the perfect crystal has 4 neighbours at a mean 1.84 Å. One Ca has 6 O at 2.15 to 2.36 Å and 1 Ga at 3.11 Å, and lies 0.21 Å from a site of Ga, which in the perfect crystal has 6 neighbours at a mean 2.00 Å. The host's other largest moves are O by 0.47 Å and O by 0.36 Å. The largest moments, in μB, are 0.84 on O.", "nearest_atoms_Å": ["Li -0.08 0.76 -1.50", "Ca 0.08 -0.76 1.50", "O -1.09 2.29 -1.53", "O 1.41 0.75 -2.63", "O -1.06 -0.82 -1.42", "O 0.45 1.17 0.34", "O -2.07 -0.77 1.35", "O 0.57 -2.58 0.40", "O 2.14 -0.75 2.47", "O -0.03 -2.44 3.15", "O -0.04 0.92 3.16", "Ga 0.10 -3.86 1.70"]}, "Bader_charges_and_volumes_in_HSE06": "Li +0.89 e and 2.8 Å³; Ca +1.59 e and 10.7 Å³", "elastic_dipole_eV": {"HSE06": [15.3, 18.0, 11.1, 1.7, -0.8, 0.7], "DD-r²SCAN": [16.1, 19.0, 11.4, 1.8, -0.9, 0.7], "r²SCAN": [15.1, 17.6, 9.3, 2.1, -1.5, 1.0]}, "relaxation_volume_Å3": {"HSE06": 13.2, "DD-r²SCAN": 12.7, "r²SCAN": 12.6}, "relaxation_volume_with_the_Fermi_level_at_the_conduction_band_Å3": {"HSE06": -1.6, "DD-r²SCAN": -1.6, "r²SCAN": -1.8}, "slopes_of_the_formation_energy": {"meV_per_%_of_biaxial_strain": {"(0 0 1)": {"HSE06": -265, "DD-r²SCAN": -277, "r²SCAN": -267}}, "meV_per_%_of_strain_under_uniaxial_stress": {"[1 0 0]": {"HSE06": -62, "DD-r²SCAN": -66, "r²SCAN": -64}}}}], "levels": [{"transition": "(0/-1)", "above_the_valence_band_eV": {"HSE06": 1.65, "DD-r²SCAN": 2.26, "r²SCAN": 0.73}, "growth_of_its_distance_from_the_valence_band_meV_per_GPa": {"HSE06": -16, "DD-r²SCAN": -16, "r²SCAN": -14}, "growth_of_its_distance_from_the_conduction_band_meV_per_GPa": {"HSE06": 62, "DD-r²SCAN": 60, "r²SCAN": 59}}, {"transition": "(-1/-2)", "above_the_valence_band_eV": {"HSE06": 2.19, "DD-r²SCAN": 2.61, "r²SCAN": 1.13}, "growth_of_its_distance_from_the_valence_band_meV_per_GPa": {"HSE06": 8, "DD-r²SCAN": 13, "r²SCAN": 11}, "growth_of_its_distance_from_the_conduction_band_meV_per_GPa": {"HSE06": 38, "DD-r²SCAN": 32, "r²SCAN": 34}}], "agreement_of_the_methods": "Each of the defect's volumes and slopes has 3 methods. Of the 15 that aren't close to zero, they agree on every sign, and their range is a median 10% of the largest size. They agree on the order of the charges' volumes.", "series_in_HSE06": {"hydrostatic_pressure": {"volume_change_%": [-1.5, 0.0, 1.5], "pressure_GPa": [2.8, 0.0, -2.63], "band_gap_eV": [4.316, 4.19, 4.065], "charge_0": {"change_in_formation_energy_meV": [234, 0, -254], "mean_distance_from_Li_to_its_3_nearest_O_Å": [1.828, 1.832, 1.836], "mean_distance_from_Ca_to_its_4_nearest_O_Å": [2.242, 2.249, 2.257]}, "charge_-1": {"change_in_formation_energy_meV": [190, 0, -210], "mean_distance_from_Li_to_its_4_nearest_O_Å": [1.822, 1.833, 1.846], "mean_distance_from_Ca_to_its_5_nearest_O_Å": [2.269, 2.278, 2.288]}, "charge_-2": {"change_in_formation_energy_meV": [217, 0, -228], "mean_distance_from_Li_to_its_4_nearest_O_Å": [1.862, 1.88, 1.898], "mean_distance_from_Ca_to_its_6_nearest_O_Å": [2.263, 2.271, 2.279]}, "(0/-1)_above_the_valence_band_eV": [1.609, 1.653, 1.697], "(-1/-2)_above_the_valence_band_eV": [2.216, 2.188, 2.17]}, "biaxial_strain_on_(0 0 1)": {"strain_%": [-2.0, -1.0, 0.0, 1.0, 2.0], "stress_GPa": [-7.17, -3.62, 0.0, 3.62, 7.17], "volume_change_per_unit_strain": 1.39, "band_gap_eV": [4.386, 4.293, 4.19, 4.038, 3.861], "rise_of_the_valence_top_beyond_its_mean_slope_meV": [-2, -1, 0, 41, 98], "charge_0": {"change_in_formation_energy_meV": [505, 273, 0, -313, -665], "mean_distance_from_Li_to_its_3_nearest_O_Å": [1.83, 1.83, 1.832, 1.836, 1.844], "mean_distance_from_Ca_to_its_4_nearest_O_Å": [2.226, 2.238, 2.249, 2.261, 2.272]}, "charge_-1": {"change_in_formation_energy_meV": [520, 273, 0, -339, -720], "mean_distance_from_Li_to_its_4_nearest_O_Å": [1.809, 1.82, 1.833, 1.846, 1.86], "mean_distance_from_Ca_to_its_5_nearest_O_Å": [2.251, 2.264, 2.278, 2.293, 2.31]}, "charge_-2": {"change_in_formation_energy_meV": [500, 259, 0, -358, -768], "mean_distance_from_Li_to_its_4_nearest_O_Å": [1.846, 1.862, 1.88, 1.899, 1.918], "mean_distance_from_Ca_to_its_6_nearest_O_Å": [2.244, 2.257, 2.271, 2.284, 2.298]}, "(0/-1)_above_the_valence_band_eV": [1.668, 1.653, 1.653, 1.627, 1.598], "(-1/-2)_above_the_valence_band_eV": [2.168, 2.174, 2.188, 2.169, 2.139]}, "uniaxial_stress_along_[1 0 0]": {"strain_%": [-1.0, 0.0, 1.0], "stress_GPa": [-1.6, 0.0, 1.59], "volume_change_per_unit_strain": 0.39, "band_gap_eV": [4.221, 4.19, 4.157], "charge_0": {"change_in_formation_energy_meV": [94, 0, -103], "mean_distance_from_Li_to_its_3_nearest_O_Å": [1.832, 1.832, 1.833], "mean_distance_from_Ca_to_its_4_nearest_O_Å": [2.248, 2.249, 2.251]}, "charge_-1": {"change_in_formation_energy_meV": [85, 0, -96], "mean_distance_from_Li_to_its_4_nearest_O_Å": [1.831, 1.833, 1.836], "mean_distance_from_Ca_to_its_5_nearest_O_Å": [2.279, 2.278, 2.278]}, "charge_-2": {"change_in_formation_energy_meV": [64, 0, -69], "mean_distance_from_Li_to_its_4_nearest_O_Å": [1.876, 1.88, 1.883], "mean_distance_from_Ca_to_its_6_nearest_O_Å": [2.269, 2.271, 2.272]}, "(0/-1)_above_the_valence_band_eV": [1.643, 1.653, 1.661], "(-1/-2)_above_the_valence_band_eV": [2.167, 2.188, 2.215]}}, "run_times": ["HSE06 relaxation and search for lower states of the perfect supercell, in the DFT code (170 atoms): 29 s on one H200.", "HSE06 relaxation and search for lower states, in the DFT code, 3 runs (170 atoms): 38 to 46 s each on one H100.", "HSE06 relaxations and searches for lower states under strain of the perfect supercell, in the DFT code, 2 runs (170 atoms): 53 to 57 s each on one H200.", "HSE06 relaxations and searches for lower states under strain of the perfect supercell, in the DFT code (170 atoms): 91 s on one H100.", "HSE06 relaxations and searches for lower states under strain, in the DFT code, 3 runs (170 atoms): 198 to 294 s each on one H100.", "DD-r²SCAN relaxation and search for lower states of the perfect supercell, in the DFT code (170 atoms): 42 s on one H200.", "DD-r²SCAN relaxation and search for lower states, in the DFT code, 3 runs (170 atoms): 45 to 77 s each on one H100.", "r²SCAN relaxation and search for lower states of the perfect supercell, in the DFT code (170 atoms): 139 s on 8 vCPUs (AMD EPYC).", "r²SCAN relaxation and search for lower states, in the DFT code, 3 runs (170 atoms): 310 to 533 s each on 8 vCPUs (AMD EPYC 9755)."]}